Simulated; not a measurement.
{"material": "Fm-3m YSb(100) on I4₁/amd HfSiO₄(110)", "family": "metals on semiconductors and insulators", "design": {"substrate": "HfSiO4", "film": "YSb", "fit": 1}, "method": "One abrupt interface between two stoichiometric slabs in vacuum, at 0 K, with the film strained to the substrate. Indices are on the axes of each space group's standard setting. Each crystal was relaxed beforehand in r²SCAN+rVV10 in VASP. The learned potential PET-MAD ranked its faces and endings, and with D3 chose the arrangement, and but for magnetic metals and some other magnets set the film's thinning and inner displacements and each slab's far face, which DFT holds as they are. r²SCAN+rVV10 in our DFT code (PAW, 480 eV, dipole correction) relaxed up to 6 Å on each side of the interface, and the same atoms of each slab alone, for up to three pairs of endings. The values are those of the pair with the highest work of separation less the cost of its two cuts, which is the potential's less what the bare slabs gain in DFT. Band edges are those of the unstrained bulk crystals in HSE06, plus any spin–orbit shift from r²SCAN in VASP, lined up by the atoms' potentials in each slab's middle, and followed to the interface along any field there.", "check_against_measurements": {"summary": "The barriers were compared with published measurements on 249 pairs, whatever face was measured and with a pair's two barriers related by its measured gap, and were 0.45 eV off for electrons and 0.53 for holes (root mean square), with the largest misses on wide gaps. Their differences between two substrates under one metal beat predicting none, though for electrons only narrowly without the gaps of over 5 eV, but those between two metals on one substrate didn't: they were 0.44 eV off against 0.38, though 70% of those measured at 0.2 eV or more had the right sign. The works were compared with those of 62 pairs, mostly from liquid drops on ceramics or glass and then raised by 28% (the median by which the solid metals' calculated surface energies exceed their liquids' measured surface tensions), and were 0.76 J/m² too high on average, most of all on nitrides, SiC and diamond, and their differences were worse than predicting none (1.04 against 0.54 J/m²). The dipole is unchecked. Where two metals' barriers were calculated to differ by 0.65 eV or more, the measured difference was typically a third of that, so a ranking of metals is the calculation's, and may not hold in real contacts. The 25 electron barriers that were calculated at 0.6 eV or less, with 1.5 eV or more for holes, were 0.5 eV too low on average. About a fifth of the library was added after this comparison: most of its magnets, ordered alloys and semimetals, every crystal of over 24 atoms, and those with Pr, Nd or a noble gas. Eleven electron barriers with those metals, seven of them Cr's, were then 0.77 eV off, or 0.43 without Cr on BN, which was 2.2 eV too low. Three more were stopped unfinished.", "properties": {"electron barrier": {"bar": "missed, with an error in a change of substrate of 0.63 eV, against a bar of 0.40 and 1.31 for predicting no change", "least_change_taken_as_resolved": "0.65 eV"}, "hole barrier": {"bar": "missed, with an error in a change of substrate of 0.80 eV, against a bar of 0.40 and 1.71 for predicting no change", "least_change_taken_as_resolved": "0.8 eV"}}, "failed": {"a barrier's change between two metals on one substrate": "an error of 0.44 eV, against a bar of 0.40 and 0.38 for predicting no change", "work of separation": "an error in a change of 1.04 J/m², against a bar of 0.45 and 0.54 for predicting no change"}}, "known_limit": "Against measurements of liquid metals on crystals with a gap, this method's works of separation did worse than predicting no change. They are those of ideal, clean faces, and can be many times the measured ones, above all on diamond, SiC and nitrides.", "warnings": ["Nothing tests how far the two crystals would react in time, or whether this interface could be grown. Other faces, endings or oxygen contents can give very different values."], "caution": "Some of these results are doubtful; see the notes after them.", "substrate": {"formula": "HfSiO4", "space_group": "I4_1/amd", "lattice_lengths_A": [6.557, 6.557, 5.963], "face": "(110)", "cells_in_the_ending": 1, "outer_planes_before_relaxing": "O₂, HfSi at 0.9 Å, O₂ at 1.7 Å, O₂ at 2.3 Å", "on_the_relaxed_bare_face": "each element's outermost atom lies at a depth of 0.0 Å for O, 0.8 Å for Si and 1.0 Å for Hf", "hse06_gap_eV": 7.29, "r2scan_rvv10_gap_without_spin_orbit_coupling_eV": 6.06, "spin_orbit_coupling_included": true, "bare_ionisation_energy_eV": 9.47, "bare_electron_affinity_eV": 2.18}, "film": {"formula": "YSb", "space_group": "Fm-3m", "lattice_lengths_A": [6.192, 6.192, 6.192], "face": "(100)", "cells_in_the_ending": 1, "outer_planes_before_relaxing": "YSb, YSb at 3.1 Å", "on_the_relaxed_bare_face": "each element's outermost atom lies at a depth of 0.0 Å for Sb and 0.3 Å for Y", "note": "The lattice lengths are the unstrained crystal's, and the bare levels the strained film's.", "bare_work_function_eV": 4.07}, "fit": "6 cells of YSb(100) on 4 of HfSiO₄(110), with [001] along [001], in 110.6 Å² and 240 atoms; the film is strained by −0.2% and −3.7% in the plane and +0.6% along its normal", "values": {"electron_barrier_eV": 2.16, "hole_barrier_eV": 5.13, "work_of_separation_J_per_m2": 0.76, "shortest_distance_across_A": 2.24, "interface_dipole_eV": -0.26}, "standard_errors": {}, "definitions": {"electron_barrier_eV": "The substrate's conduction edge less the Fermi level.", "hole_barrier_eV": "The Fermi level less the substrate's valence edge.", "work_of_separation_J_per_m2": "The energy to part the interface into two relaxed slabs, with the film still strained.", "shortest_distance_across_A": "The shortest distance between an atom of the substrate and one of the film.", "interface_dipole_eV": "How far joining raises the film's levels against the substrate's, from where a common vacuum level puts them."}, "search": ["the learned potential PET-MAD, with D3's dispersion, relaxed 32 placings, and has a work of separation of 0.87 J/m² for this one", "HfSiO₄ ends, before relaxing and in one cell of its face, in O₂, HfSi at 0.9 Å, O₂ at 1.7 Å, O₂ at 2.3 Å", "YSb ends, before relaxing and in one cell of its face, in YSb, YSb at 3.1 Å"], "other_endings": [], "bonding": "shortest distance across 2.24 Å (Y–O, the film's atom first); contacts within 1.17 times their covalent radii and 0.7 Å of both atoms' shortest: Y–O 5.4 per nm² at 2.24–2.35 Å, Sb–Hf 3.6 per nm² at 3.39–3.48 Å", "structure": {"cell_A": [[3.225, 5.015, 0.0], [-15.6, 10.03, 0.0], [0.0, 0.0, 43.2]], "symbols": "O O Hf Si O O O O Hf Si O O O O Hf Si O O O O Hf Si O O O O Hf Si O O O O Hf Si O O O O Hf Si O O O O Hf Si O O O O Hf Si O O O O Hf Si O O O O Hf Si O O O O Hf Si O O O O Hf Si O O O O Hf Si O O O O Hf Si O O O O Hf Si O O O O Hf Si O O O O Hf Si O O O O Hf Si O O O O Hf Si O O O O Hf Si O O O O Hf Si O O O O Hf Si O O O O Hf Si O O O O Hf Si O O O O Hf Si O O O O Hf Si O O O O Hf Si O O O O Hf Si O O O O Hf Si O O O O Hf Si O O O O Hf Si O O Y Sb Y Sb Y Sb Y Sb Y Sb Y Sb Y Sb Y Sb Y Sb Y Sb Y Sb Y Sb Y Sb Y Sb Y Sb Y Sb Y Sb Y Sb Y Sb Y Sb Y Sb Y Sb Y Sb Y Sb", "substrate_atoms": 192, "positions_from_the_learned_potential_A": [[-3.63, 6.09, 6.64], [-8.72, 8.94, 6.63], [-5.05, 5.01, 7.69], [-3.43, 7.52, 7.43], [-4.78, 7.23, 8.38], [-7.61, 7.83, 8.4], [-6.48, 5.44, 9.07], [-5.9, 9.61, 9.08], [-6.19, 7.52, 9.89], [-2.29, 5.02, 9.93], [-7.93, 6.38, 10.78], [-4.44, 8.67, 10.78], [-7.19, 8.67, 11.37], [-5.18, 6.38, 11.37], [-3.43, 7.52, 12.24], [-5.04, 5.02, 12.24], [-8.64, 9.59, 13.09], [-3.74, 5.46, 13.09], [-4.88, 7.96, 13.7], [-7.49, 7.08, 13.7], [-2.29, 5.02, 14.55], [-6.19, 7.52, 14.55], [-6.33, 8.89, 15.41], [-6.05, 6.15, 15.41], [-3.29, 6.15, 16.01], [-9.08, 8.89, 16.01], [-5.04, 5.02, 16.87], [-3.43, 7.52, 16.87], [-4.74, 7.08, 17.73], [-7.64, 7.96, 17.73], [-6.5, 5.46, 18.33], [-5.88, 9.59, 18.33], [-6.19, 7.52, 19.19], [-2.29, 5.02, 19.19], [-7.93, 6.36, 20.13], [-4.42, 8.65, 20.03], [-7.2, 8.66, 20.79], [-5.12, 6.35, 20.62], [-3.4, 7.52, 21.47], [-4.98, 5.01, 21.49], [-8.64, 9.58, 22.54], [-3.72, 5.45, 22.41], [-4.91, 7.99, 22.78], [-7.51, 7.18, 23.25], [-7.62, 5.0, 23.76], [-5.97, 7.4, 23.87], [-5.55, 8.6, 24.95], [-5.82, 5.88, 24.34], [-9.14, 6.09, 6.64], [-11.01, 13.96, 6.63], [-7.33, 10.03, 7.69], [-8.94, 7.52, 7.43], [-10.29, 7.23, 8.38], [-9.9, 12.84, 8.4], [-8.77, 10.46, 9.07], [-11.41, 9.61, 9.08], [-11.7, 7.52, 9.89], [-7.8, 5.02, 9.93], [-10.22, 11.39, 10.78], [-9.95, 8.67, 10.78], [-12.71, 8.67, 11.37], [-7.47, 11.39, 11.37], [-8.94, 7.52, 12.24], [-7.33, 10.03, 12.24], [-14.15, 9.59, 13.09], [-6.03, 10.47, 13.09], [-10.4, 7.96, 13.7], [-9.78, 12.1, 13.7], [-7.8, 5.02, 14.55], [-11.7, 7.52, 14.55], [-11.84, 8.89, 15.41], [-8.34, 11.17, 15.41], [-8.8, 6.15, 16.01], [-11.37, 13.91, 16.01], [-7.33, 10.03, 16.87], [-8.94, 7.52, 16.87], [-10.25, 7.08, 17.73], [-9.93, 12.98, 17.73], [-8.78, 10.47, 18.33], [-11.39, 9.59, 18.33], [-8.47, 12.54, 19.19], [-7.8, 5.02, 19.19], [-10.24, 11.41, 20.03], [-9.96, 8.69, 20.13], [-12.77, 8.7, 20.62], [-7.47, 11.4, 20.79], [-8.94, 7.52, 21.62], [-7.33, 10.03, 21.64], [-14.17, 9.59, 22.41], [-6.03, 10.48, 22.54], [-10.38, 7.86, 23.25], [-9.75, 12.07, 22.78], [-10.27, 10.04, 23.76], [-8.7, 12.65, 23.87], [-12.07, 9.16, 24.35], [-9.12, 11.46, 24.95], [-11.43, 11.11, 6.64], [-0.93, 3.93, 6.63], [-12.85, 10.03, 7.69], [-11.23, 12.54, 7.43], [-12.58, 12.24, 8.38], [0.19, 2.81, 8.4], [-14.28, 10.46, 9.07], [1.9, 4.59, 9.08], [1.61, 2.51, 9.89], [-10.09, 10.03, 9.93], [-0.13, 1.36, 10.78], [-12.24, 13.68, 10.78], [0.61, 3.65, 11.37], [-12.98, 11.39, 11.37], [-11.23, 12.54, 12.24], [-12.84, 10.03, 12.24], [-0.84, 4.57, 13.09], [-11.54, 10.47, 13.09], [-12.68, 12.98, 13.7], [0.31, 2.07, 13.7], [-10.09, 10.03, 14.55], [1.61, 2.51, 14.55], [1.47, 3.88, 15.41], [-13.85, 11.17, 15.41], [-11.09, 11.17, 16.01], [-1.28, 3.88, 16.01], [-12.84, 10.03, 16.87], [-11.23, 12.54, 16.87], [-12.54, 12.1, 17.73], [0.16, 2.95, 17.73], [-14.3, 10.47, 18.33], [1.92, 4.57, 18.33], [1.61, 2.51, 19.19], [-10.09, 10.03, 19.19], [-0.14, 1.36, 20.07], [-12.26, 13.7, 20.08], [0.6, 3.65, 20.69], [-13.05, 11.43, 20.71], [-11.26, 12.53, 21.47], [-12.9, 10.04, 21.49], [-0.85, 4.58, 22.38], [-11.53, 10.48, 22.25], [-12.64, 12.93, 23.14], [0.29, 2.08, 23.01], [3.2, 5.02, 23.81], [1.55, 2.56, 23.94], [1.4, 4.04, 24.61], [-14.08, 11.21, 24.83], [-1.34, 1.08, 6.64], [-3.21, 8.94, 6.63], [0.47, 5.01, 7.69], [-1.14, 2.51, 7.43], [-2.49, 2.21, 8.38], [-2.1, 7.83, 8.4], [-0.97, 5.44, 9.07], [-3.61, 4.59, 9.08], [-3.9, 2.51, 9.89], [-0.0, 0.0, 9.93], [-2.42, 6.38, 10.78], [-2.15, 3.65, 10.78], [-4.91, 3.65, 11.37], [0.33, 6.38, 11.37], [-1.14, 2.51, 12.24], [0.47, 5.02, 12.24], [-6.35, 4.57, 13.09], [1.77, 5.46, 13.09], [-2.6, 2.95, 13.7], [-1.98, 7.08, 13.7], [3.22, 5.02, 14.55], [-3.9, 2.51, 14.55], [-4.04, 3.88, 15.41], [-0.54, 6.15, 15.41], [-1.0, 1.14, 16.01], [-3.57, 8.89, 16.01], [0.47, 5.02, 16.87], [-1.14, 2.51, 16.87], [-2.45, 2.07, 17.73], [-2.13, 7.96, 17.73], [-0.98, 5.46, 18.33], [-3.59, 4.57, 18.33], [-0.68, 7.52, 19.19], [3.22, 5.02, 19.19], [-2.4, 6.36, 20.08], [-2.15, 3.66, 20.07], [-4.84, 3.61, 20.7], [0.33, 6.38, 20.69], [-1.14, 2.51, 21.49], [0.47, 5.01, 21.53], [-6.36, 4.57, 22.24], [1.78, 5.45, 22.38], [-2.58, 2.94, 23.01], [-2.03, 7.14, 23.15], [-2.27, 5.01, 23.81], [-0.62, 7.47, 23.94], [-3.8, 3.84, 24.83], [-0.47, 5.99, 24.61], [-7.33, 10.04, 36.29], [-8.94, 7.53, 36.57], [-8.94, 7.53, 33.38], [-7.33, 10.03, 33.29], [-7.33, 10.04, 30.28], [-8.94, 7.53, 30.42], [-8.94, 7.53, 27.46], [-7.32, 10.04, 27.31], [-12.53, 13.38, 36.29], [-14.14, 10.87, 36.57], [-14.14, 10.87, 33.38], [-12.53, 13.38, 33.29], [-12.48, 13.5, 30.11], [-14.08, 10.99, 30.24], [-13.95, 10.98, 27.07], [-12.27, 13.49, 26.98], [-11.54, 9.2, 36.29], [-9.93, 11.71, 36.57], [-9.92, 11.7, 33.38], [-11.54, 9.2, 33.29], [-11.48, 9.31, 30.24], [-9.88, 11.82, 30.32], [-9.71, 11.81, 27.16], [-11.31, 9.33, 27.19], [-2.13, 6.69, 36.29], [-3.74, 4.18, 36.57], [-3.74, 4.18, 33.38], [-2.13, 6.69, 33.29], [-2.18, 6.57, 30.11], [-3.8, 4.07, 30.25], [-3.93, 4.07, 27.07], [-2.39, 6.57, 26.99], [-1.14, 2.51, 36.29], [0.47, 5.02, 36.57], [0.48, 5.02, 33.38], [-1.14, 2.51, 33.29], [-1.14, 2.51, 30.03], [0.47, 5.02, 30.11], [0.47, 5.02, 26.48], [-1.14, 2.51, 26.82], [-6.34, 5.86, 36.29], [-4.73, 8.36, 36.57], [-4.72, 8.36, 33.38], [-6.34, 5.86, 33.29], [-6.39, 5.75, 30.23], [-4.78, 8.26, 30.32], [-4.94, 8.26, 27.16], [-6.57, 5.73, 27.19]], "relaxed_positions_A": [[-3.63, 6.09, 6.64], [-8.72, 8.94, 6.63], [-5.05, 5.01, 7.69], [-3.43, 7.52, 7.43], [-4.78, 7.23, 8.38], [-7.61, 7.83, 8.4], [-6.48, 5.44, 9.07], [-5.9, 9.61, 9.08], [-6.19, 7.52, 9.89], [-2.29, 5.02, 9.93], [-7.93, 6.38, 10.78], [-4.44, 8.67, 10.78], [-7.19, 8.67, 11.37], [-5.18, 6.38, 11.37], [-3.43, 7.52, 12.24], [-5.04, 5.02, 12.24], [-8.64, 9.59, 13.09], [-3.74, 5.46, 13.09], [-4.88, 7.96, 13.7], [-7.49, 7.08, 13.7], [-2.29, 5.02, 14.55], [-6.19, 7.52, 14.55], [-6.33, 8.89, 15.41], [-6.05, 6.15, 15.41], [-3.29, 6.15, 16.01], [-9.08, 8.89, 16.01], [-5.04, 5.02, 16.87], [-3.43, 7.52, 16.87], [-4.74, 7.08, 17.73], [-7.64, 7.96, 17.73], [-6.5, 5.46, 18.33], [-5.88, 9.59, 18.33], [-6.19, 7.52, 19.19], [-2.29, 5.02, 19.19], [-7.94, 6.37, 20.1], [-4.42, 8.63, 19.99], [-7.19, 8.66, 20.76], [-5.13, 6.35, 20.6], [-3.39, 7.52, 21.47], [-4.99, 5.01, 21.49], [-8.64, 9.57, 22.51], [-3.69, 5.45, 22.37], [-4.92, 8.01, 22.74], [-7.52, 7.18, 23.23], [-7.61, 4.99, 23.77], [-5.97, 7.4, 23.83], [-5.55, 8.58, 24.91], [-5.78, 5.87, 24.25], [-9.14, 6.09, 6.64], [-11.01, 13.96, 6.63], [-7.33, 10.03, 7.69], [-8.94, 7.52, 7.43], [-10.29, 7.23, 8.38], [-9.9, 12.84, 8.4], [-8.77, 10.46, 9.07], [-11.41, 9.61, 9.08], [-11.7, 7.52, 9.89], [-7.8, 5.02, 9.93], [-10.22, 11.39, 10.78], [-9.95, 8.67, 10.78], [-12.71, 8.67, 11.37], [-7.47, 11.39, 11.37], [-8.94, 7.52, 12.24], [-7.33, 10.03, 12.24], [-14.15, 9.59, 13.09], [-6.03, 10.47, 13.09], [-10.4, 7.96, 13.7], [-9.78, 12.1, 13.7], [-7.8, 5.02, 14.55], [-11.7, 7.52, 14.55], [-11.84, 8.89, 15.41], [-8.34, 11.17, 15.41], [-8.8, 6.15, 16.01], [-11.37, 13.91, 16.01], [-7.33, 10.03, 16.87], [-8.94, 7.52, 16.87], [-10.25, 7.08, 17.73], [-9.93, 12.98, 17.73], [-8.78, 10.47, 18.33], [-11.39, 9.59, 18.33], [-8.47, 12.54, 19.19], [-7.8, 5.02, 19.19], [-10.24, 11.43, 19.99], [-9.95, 8.68, 20.1], [-12.75, 8.7, 20.6], [-7.47, 11.4, 20.76], [-8.94, 7.52, 21.63], [-7.33, 10.03, 21.63], [-14.19, 9.59, 22.37], [-6.02, 10.49, 22.51], [-10.37, 7.86, 23.23], [-9.74, 12.05, 22.74], [-10.27, 10.05, 23.77], [-8.69, 12.66, 23.83], [-12.1, 9.17, 24.25], [-9.11, 11.48, 24.91], [-11.43, 11.11, 6.64], [-0.93, 3.93, 6.63], [-12.85, 10.03, 7.69], [-11.23, 12.54, 7.43], [-12.58, 12.24, 8.38], [0.19, 2.81, 8.4], [-14.28, 10.46, 9.07], [1.9, 4.59, 9.08], [1.61, 2.51, 9.89], [-10.09, 10.03, 9.93], [-0.13, 1.36, 10.78], [-12.24, 13.68, 10.78], [0.61, 3.65, 11.37], [-12.98, 11.39, 11.37], [-11.23, 12.54, 12.24], [-12.84, 10.03, 12.24], [-0.84, 4.57, 13.09], [-11.54, 10.47, 13.09], [-12.68, 12.98, 13.7], [0.31, 2.07, 13.7], [-10.09, 10.03, 14.55], [1.61, 2.51, 14.55], [1.47, 3.88, 15.41], [-13.85, 11.17, 15.41], [-11.09, 11.17, 16.01], [-1.28, 3.88, 16.01], [-12.84, 10.03, 16.87], [-11.23, 12.54, 16.87], [-12.54, 12.1, 17.73], [0.16, 2.95, 17.73], [-14.3, 10.47, 18.33], [1.92, 4.57, 18.33], [1.61, 2.51, 19.19], [-10.09, 10.03, 19.19], [-0.15, 1.37, 20.03], [-12.25, 13.68, 20.04], [0.62, 3.65, 20.65], [-13.05, 11.42, 20.67], [-11.27, 12.54, 21.47], [-12.9, 10.04, 21.49], [-0.86, 4.57, 22.34], [-11.52, 10.49, 22.22], [-12.64, 12.93, 23.09], [0.29, 2.08, 22.96], [3.2, 5.03, 23.82], [1.55, 2.57, 23.9], [1.4, 4.05, 24.54], [-14.06, 11.21, 24.77], [-1.34, 1.08, 6.64], [-3.21, 8.94, 6.63], [0.47, 5.01, 7.69], [-1.14, 2.51, 7.43], [-2.49, 2.21, 8.38], [-2.1, 7.83, 8.4], [-0.97, 5.44, 9.07], [-3.61, 4.59, 9.08], [-3.9, 2.51, 9.89], [-0.0, 0.0, 9.93], [-2.42, 6.38, 10.78], [-2.15, 3.65, 10.78], [-4.91, 3.65, 11.37], [0.33, 6.38, 11.37], [-1.14, 2.51, 12.24], [0.47, 5.02, 12.24], [-6.35, 4.57, 13.09], [1.77, 5.46, 13.09], [-2.6, 2.95, 13.7], [-1.98, 7.08, 13.7], [3.22, 5.02, 14.55], [-3.9, 2.51, 14.55], [-4.04, 3.88, 15.41], [-0.54, 6.15, 15.41], [-1.0, 1.14, 16.01], [-3.57, 8.89, 16.01], [0.47, 5.02, 16.87], [-1.14, 2.51, 16.87], [-2.45, 2.07, 17.73], [-2.13, 7.96, 17.73], [-0.98, 5.46, 18.33], [-3.59, 4.57, 18.33], [-0.68, 7.52, 19.19], [3.22, 5.02, 19.19], [-2.41, 6.38, 20.04], [-2.14, 3.65, 20.03], [-4.84, 3.62, 20.67], [0.32, 6.38, 20.65], [-1.14, 2.51, 21.5], [0.47, 5.02, 21.52], [-6.37, 4.55, 22.22], [1.8, 5.46, 22.34], [-2.58, 2.94, 22.96], [-2.02, 7.14, 23.09], [-2.26, 5.0, 23.82], [-0.61, 7.46, 23.9], [-3.83, 3.83, 24.77], [-0.46, 5.98, 24.54], [-7.33, 10.03, 36.2], [-8.94, 7.52, 36.48], [-8.94, 7.52, 33.29], [-7.33, 10.03, 33.2], [-7.33, 10.03, 30.19], [-8.94, 7.52, 30.28], [-8.94, 7.52, 27.35], [-7.33, 10.03, 27.15], [-12.53, 13.38, 36.2], [-14.14, 10.87, 36.48], [-14.14, 10.87, 33.29], [-12.53, 13.38, 33.2], [-12.48, 13.49, 30.05], [-14.09, 10.97, 30.12], [-13.92, 11.01, 27.0], [-12.25, 13.52, 26.84], [-11.54, 9.2, 36.2], [-9.93, 11.7, 36.48], [-9.93, 11.7, 33.29], [-11.54, 9.2, 33.2], [-11.48, 9.3, 30.16], [-9.88, 11.81, 30.22], [-9.7, 11.82, 27.13], [-11.3, 9.35, 27.02], [-2.13, 6.69, 36.2], [-3.74, 4.18, 36.48], [-3.74, 4.18, 33.29], [-2.13, 6.69, 33.2], [-2.18, 6.58, 30.05], [-3.8, 4.07, 30.12], [-3.96, 4.04, 27.0], [-2.41, 6.54, 26.84], [-1.15, 2.51, 36.2], [0.47, 5.02, 36.48], [0.47, 5.02, 33.29], [-1.14, 2.51, 33.2], [-1.14, 2.51, 29.96], [0.47, 5.02, 29.94], [0.47, 5.02, 26.48], [-1.14, 2.51, 26.58], [-6.34, 5.85, 36.2], [-4.73, 8.36, 36.48], [-4.73, 8.36, 33.29], [-6.34, 5.85, 33.2], [-6.4, 5.75, 30.16], [-4.78, 8.25, 30.22], [-4.96, 8.24, 27.13], [-6.59, 5.7, 27.02]], "largest_force_eV_per_A": 0.076}, "notes_on_the_results": {"warnings": ["YSb has few states at its Fermi level, which its faces, strain or doping can therefore move, and it's calculated without spin–orbit coupling."]}, "run_times": ["structure search with the learned potential PET-MAD and D3 (240 atoms): 875 s on 16 vCPUs (AMD EPYC).", "r²SCAN+rVV10 potentials and edges of a bulk crystal in our DFT code (12 atoms): 7 s on 16 vCPUs (AMD EPYC).", "HSE06 band edges of a bulk crystal in our DFT code (12 atoms): 29 s on 16 vCPUs (Intel Xeon).", "r²SCAN+rVV10 relaxation of a slab in our DFT code, 3 runs (48 to 240 atoms): 72 to 2,977 s each on 16 vCPUs (Intel Xeon).", "r²SCAN+rVV10 single point of a slab in our DFT code (240 atoms): 607 s on 60 vCPUs (Intel Xeon).", "r²SCAN+rVV10 single point of a slab in our DFT code, 2 runs (48 to 192 atoms): 43 to 713 s each on 16 vCPUs (AMD EPYC, Intel Xeon)."]}